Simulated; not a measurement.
{"series": "Slip in rutile-type SnO2", "what_changes": "the fault or slip", "about": "These values are gathered from the members' own records, and the series may have further members that aren't given here. A pair of members is compared in the methods that have both. The methods disagree on it if two put it in opposite orders, each by more than any stated margin, and it's otherwise too close to tell if one is within that margin. Signs are counted likewise. A percentage is null where the mean size is within the margin. Agreement between methods doesn't show that they're right.", "quantities": [{"quantity": "the highest energy on the straight path, in mJ/m²", "methods_and_checks": ["r²SCAN relaxed a member in the DFT code, with plane waves and PAW, and any other functional is a single point on that structure, scaled to its own volume but for HSE06 and TASK. The energy of slip hasn't been checked against measurements."], "members": [{"member": "slip by [0 0 1] on (0 1 0)", "r2SCAN": 3369.0, "HSE06": 3387.0, "PBEsol": 3087.0, "LDA": 3307.0}, {"member": "slip by [0 0 1] on (1 1 0)", "r2SCAN": 2191.0, "HSE06": 2202.0, "PBEsol": 1997.0, "LDA": 2148.0}, {"member": "slip by [1 0 -1] on (1 0 1)", "r2SCAN": 3390.0, "HSE06": 3527.0, "PBEsol": 3082.0, "LDA": 3267.0}, {"member": "slip by [1 0 0] on (0 0 1)", "note": "On the free path the crystal came apart at 0.50 of the vector, so the energy there is that of two constrained faces, and no barrier to slip.", "r2SCAN": 4561.0, "HSE06": 4584.0, "PBEsol": 4202.0, "LDA": 4546.0}, {"member": "slip by [1 1 0] on (0 0 1)", "note": "A relaxation ended before it had converged. On the straight path the crystal came apart at 0.40, 0.44 and 0.50 of the vector, so the energy there is that of two constrained faces, and no barrier to slip.", "r2SCAN": 4772.0, "HSE06": 4744.0, "PBEsol": 4406.0, "LDA": 4815.0}], "agreement": {"margin": 5.0, "all methods": {"on_each_member's_sign": {"agree": 5, "disagree": 0}, "on_each_pair's_order": {"agree": 9, "disagree": 1}}, "HSE06 against r2SCAN": {"on_each_member's_sign": {"agree": 5, "disagree": 0}, "on_each_pair's_order": {"agree": 10, "disagree": 0}, "mean_difference": 32.2, "mean_absolute_difference_as_percent_of_the_mean_size": 1.2, "mean_absolute_difference_in_changes_between_members_as_percent_of_their_mean_size": 5.4}, "PBEsol against r2SCAN": {"on_each_member's_sign": {"agree": 5, "disagree": 0}, "on_each_pair's_order": {"agree": 9, "disagree": 0, "too_close_to_tell": 1}, "mean_difference": -302.0, "mean_absolute_difference_as_percent_of_the_mean_size": 8.3, "mean_absolute_difference_in_changes_between_members_as_percent_of_their_mean_size": 6.6}, "LDA against r2SCAN": {"on_each_member's_sign": {"agree": 5, "disagree": 0}, "on_each_pair's_order": {"agree": 9, "disagree": 1}, "mean_difference": -40.0, "mean_absolute_difference_as_percent_of_the_mean_size": 1.6, "mean_absolute_difference_in_changes_between_members_as_percent_of_their_mean_size": 6.0}}}, {"quantity": "the highest energy on the path that relaxes sideways, in mJ/m²", "methods_and_checks": ["r²SCAN relaxed a member in the DFT code, with plane waves and PAW, and any other functional is a single point on that structure, scaled to its own volume but for HSE06 and TASK. The energy of slip hasn't been checked against measurements."], "members": [{"member": "slip by [0 0 1] on (0 1 0)", "r2SCAN": 2628.0, "HSE06": 2686.0, "PBEsol": 2414.0, "LDA": 2529.0}, {"member": "slip by [1 0 -1] on (1 0 1)", "r2SCAN": 3163.0, "HSE06": 3206.0, "PBEsol": 2899.0, "LDA": 3127.0}, {"member": "slip by [1 0 0] on (0 0 1)", "note": "On the free path the crystal came apart at 0.50 of the vector, so the energy there is that of two constrained faces, and no barrier to slip.", "r2SCAN": 4309.0, "HSE06": 4214.0, "PBEsol": 4007.0, "LDA": 4381.0}], "agreement": {"margin": 5.0, "all methods": {"on_each_member's_sign": {"agree": 3, "disagree": 0}, "on_each_pair's_order": {"agree": 3, "disagree": 0}}, "HSE06 against r2SCAN": {"on_each_member's_sign": {"agree": 3, "disagree": 0}, "on_each_pair's_order": {"agree": 3, "disagree": 0}, "mean_difference": 2.0, "mean_absolute_difference_as_percent_of_the_mean_size": 1.9, "mean_absolute_difference_in_changes_between_members_as_percent_of_their_mean_size": 9.1}, "PBEsol against r2SCAN": {"on_each_member's_sign": {"agree": 3, "disagree": 0}, "on_each_pair's_order": {"agree": 3, "disagree": 0}, "mean_difference": -260.0, "mean_absolute_difference_as_percent_of_the_mean_size": 7.7, "mean_absolute_difference_in_changes_between_members_as_percent_of_their_mean_size": 5.2}, "LDA against r2SCAN": {"on_each_member's_sign": {"agree": 3, "disagree": 0}, "on_each_pair's_order": {"agree": 3, "disagree": 0}, "mean_difference": -21.0, "mean_absolute_difference_as_percent_of_the_mean_size": 2.0, "mean_absolute_difference_in_changes_between_members_as_percent_of_their_mean_size": 10.2}}}]}